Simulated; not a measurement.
{"property": "nucleation of a metal on a surface: a small cluster, flat against heaped", "metal": "Sb", "atoms": 6, "substrate": "bare α-Al₂O₃(0001)", "series": ["Sb clusters on bare α-Al₂O₃(0001), by the number of atoms", "Clusters of 6 atoms on bare α-Al₂O₃(0001), by the metal", "Clusters of 6 Sb atoms, by the substrate"], "slab": "The slab was cut from the bulk crystal, with 4 Al–O₃–Al layers, of which the lowest is held. Its back is bare and relaxed. Its cell has 140 atoms.", "method": "Plane-wave PAW DFT, with a dipole correction, a 2×2 k-mesh and 0.03 eV of Gaussian smearing, from which the energies are extrapolated to none. r²SCAN+rVV10 (cutoff 570 eV) chose the structures. PBEsol (510 eV) and rev-vdW-DF2 (510 eV) relaxed those again wherever they give a value, with no wider search. All are on r²SCAN+rVV10's lattice. HSE06+D3(BJ) (510 eV) gives single points on r²SCAN+rVV10's structures. In the DFT code each final energy had a search for lower electronic states with collinear spins, which doesn't try every magnetic order. There is no spin–orbit, zero-point or thermal term, and no vibrations were calculated. The free atom is in each method's lowest state, which needn't be the real atom's.", "search": "The learned potentials PET-MAD-S v1.6.0 and PET-OMat-S v1.0.0 (with D3) and a third one relaxed 530 random, grown and altered starts, and any that split or came within 4.3 Å of its periodic image was dropped. r²SCAN+rVV10 at 450 eV on a 1×1 k-mesh shifted off Γ began to relax 21 of their low structures, and went on with 8, of which 2 had the full settings. A potential also chose some of the relaxations' steps, but every structure here ends on DFT's own forces (at most 0.06 eV/Å, or 0.08 in the other relaxed methods).", "definitions": "A cluster is heaped if an atom sits on top of others, or stands over 1.2 Å above one and clearly further from the slab, so an upright one counts. Any other is called flat, and can be tilted, puckered or even three-dimensional. Either may be a saddle. One under which a bond of the slab has parted counts apart, as reacted. Reactions, alloying and defects weren't searched for. But for their difference, the energies are of the lower of flat and heaped, and a positive binding is a gain.", "known_errors": "This method missed our own marks against measurements. In r²SCAN+rVV10, dimers' binding on metals had a median error of 47% (0.09 eV; always guessing the measured median gives 34%), too strong in 6 of 14, with the right sign in 10 of 11 changes over 0.1 eV. Lone atoms' binding, nearly all on metals, had a median error of 26% (0.53 eV; always guessing the measured median gives 15%), too strong in 21 of 26, with the right sign in 48 of 62 changes over 0.1 eV. Whether the flat cluster of six is the lower gave the observed wetting in 50 of 59 pairs, and wrongly said 'wets' in 9 and 'does not wet' in 0, while guessing that metals alone are wetted gets 50. No nitride, silica or passivated face was among these. A search of twice the effort from another seed, on 25 random pairs of this sort, ended over 0.1 eV lower for 8 of 129 structures and as much higher for 1 (by at most 1.2 eV, or 11% of that one's binding against free atoms). It found 6 forms that the first hadn't, and missed 3. With a denser mesh (and a metal one layer thicker) or a wider sheet, the binding per atom of 12 clusters of four against free atoms moved by at most 0.09 eV (2%). Heaped less flat moved by at most 0.11 eV (10% of its mean size), but for one case whose new search missed the lowest heap, by 2.0 eV.", "note": "Its flat form's atoms differ in height by 1.3 Å, so that form isn't a level layer.", "energies_eV": {"heaped less flat, for the whole cluster (positive if flat is lower)": {"r²SCAN+rVV10": -0.81, "PBEsol": -0.71, "rev-vdW-DF2": -0.63, "HSE06+D3(BJ)": -0.8}, "binding per atom, against lone adatoms": {"r²SCAN+rVV10": 1.46, "PBEsol": 1.64, "rev-vdW-DF2": 1.45, "HSE06+D3(BJ)": 1.55}, "binding of the last atom, against a lone adatom": {"r²SCAN+rVV10": 1.88, "PBEsol": 2.26, "rev-vdW-DF2": 1.91}, "binding per atom, against free atoms": {"r²SCAN+rVV10": 2.56, "PBEsol": 2.81, "rev-vdW-DF2": 2.69, "HSE06+D3(BJ)": 2.74}, "binding against two clusters, of 4 and 2 atoms": {"r²SCAN+rVV10": 1.03, "PBEsol": 1.0, "rev-vdW-DF2": 0.89, "HSE06+D3(BJ)": 1.24}, "binding against two clusters, of 3 and 3 atoms": {"r²SCAN+rVV10": 1.06, "PBEsol": 1.37, "rev-vdW-DF2": 1.16}}, "agreement_on_the_sign": {"heaped less flat, for the whole cluster (positive if flat is lower)": "all 4 methods agree", "binding per atom, against lone adatoms": "all 4 methods agree"}, "structures_in_r²SCAN+rVV10": {"surface_cell_ang": [[12.58, 0.0], [-6.29, 10.89]], "flat": {"shape": "three-dimensional", "raised_atoms": 0, "distances_between_neighbours_ang": [2.81, 2.82, 2.83, 2.85, 2.85, 2.9, 3.02], "each_atom's_nearest_in_the_slab_ang": ["Al 2.96, O 3.17", "O 2.20", "Al 2.73", "Al 2.75", "O 2.17", "O 3.07, Al 3.22"], "heights_over_the_clean_slab's_highest_atom_but_H_ang": [2.94, 1.98, 3.21, 3.22, 1.97, 2.87], "largest_move_of_a_slab_atom_but_H_ang": 0.74, "bader_charge_e": 0.04, "atoms'_Hirshfeld_moments_muB": [0.0, 0.0, 0.0, 0.0, 0.0, 0.0], "moment_of_the_cell_muB": 0.0, "highest_filled_and_lowest_empty_level_on_the_mesh_from_the_vacuum_eV": [-5.15, -3.97], "binding_within_the_cluster_lifted_off_and_frozen_eV": 10.46, "binding_of_that_frozen_cluster_to_the_slab_eV": 4.09, "distance_to_its_periodic_image_ang": 5.0, "atoms_from_its_middle_ang": ["Sb -2.04 0.17 0.24", "Sb -0.37 2.24 -0.72", "Sb -2.80 2.96 0.51", "Sb 2.72 -2.99 0.52", "Sb 2.38 -0.45 -0.73", "Sb 0.12 -1.94 0.17"], "nearest_slab_atoms_ang": ["O 2.31 -1.35 -2.70", "O -1.22 2.68 -2.70", "Al -2.88 3.28 -2.20", "Al 2.62 -3.09 -2.22", "O 3.26 1.09 -2.89", "O 0.45 0.67 -2.90", "Al -1.88 -1.37 -2.28", "O 1.42 3.35 -2.88", "O -0.36 -1.98 -2.87", "O -2.12 0.22 -2.93", "O 4.91 -0.91 -2.82", "Al -0.11 3.82 -3.68"]}, "heaped": {"shape": "three-dimensional", "raised_atoms": 2, "distances_between_neighbours_ang": [2.8, 2.81, 2.82, 2.84, 2.85, 2.86, 2.86, 2.95], "each_atom's_nearest_in_the_slab_ang": ["O 2.98, O 3.29, Al 3.37", "Al 5.14", "Al 2.86", "Al 2.67", "Al 4.42", "O 2.14"], "heights_over_the_clean_slab's_highest_atom_but_H_ang": [2.65, 5.23, 3.13, 3.01, 4.29, 2.05], "largest_move_of_a_slab_atom_but_H_ang": 0.76, "bader_charge_e": 0.02, "atoms'_Hirshfeld_moments_muB": [0.0, 0.0, 0.0, 0.0, 0.0, 0.0], "moment_of_the_cell_muB": 0.0, "highest_filled_and_lowest_empty_level_on_the_mesh_from_the_vacuum_eV": [-5.09, -3.29], "binding_within_the_cluster_lifted_off_and_frozen_eV": 12.71, "binding_of_that_frozen_cluster_to_the_slab_eV": 2.65, "distance_to_its_periodic_image_ang": 8.0, "atoms_from_its_middle_ang": ["Sb -0.20 -2.02 -0.75", "Sb -0.72 -0.92 1.84", "Sb -2.43 -0.14 -0.26", "Sb 1.81 1.95 -0.38", "Sb -0.68 1.78 0.89", "Sb 2.22 -0.65 -1.34"], "nearest_slab_atoms_ang": ["O 1.97 -0.60 -3.46", "Al 1.36 2.48 -2.96", "Al -2.21 -0.63 -3.07", "O -0.68 -1.22 -3.58", "O 4.54 -0.14 -3.53", "Al 2.27 -2.26 -4.15", "O 0.98 -3.25 -3.56", "O 2.88 1.88 -3.59"]}}, "states_in_HSE06+D3(BJ)": {"flat": {"moment_of_the_cell_muB": 0.0, "highest_filled_and_lowest_empty_level_on_the_mesh_from_the_vacuum_eV": [-5.29, -3.78]}, "heaped": {"moment_of_the_cell_muB": 0.0, "highest_filled_and_lowest_empty_level_on_the_mesh_from_the_vacuum_eV": [-5.32, -3.07]}, "clean slab": {"band_edges_from_the_vacuum_on_a_3x3_mesh_through_Gamma_eV": [-7.36, -1.19]}, "D3's_part_of_heaped_less_flat_which_can_jump_with_coordination_eV": 0.43}, "lone_adatom": {"binding_against_the_free_atom_eV": {"r²SCAN+rVV10": 1.1, "PBEsol": 1.17, "rev-vdW-DF2": 1.23, "HSE06+D3(BJ)": 1.18}, "in_r²SCAN+rVV10": {"each_atom's_nearest_in_the_slab_ang": ["O 2.16"], "heights_over_the_clean_slab's_highest_atom_but_H_ang": [2.01], "largest_move_of_a_slab_atom_but_H_ang": 0.42, "bader_charge_e": 0.0, "atoms'_Hirshfeld_moments_muB": [0.9], "moment_of_the_cell_muB": 1.0, "highest_filled_and_lowest_empty_level_on_the_mesh_from_the_vacuum_eV": [-5.03, -3.16]}}, "free_atom's_unpaired_electrons": {"r²SCAN+rVV10": 3.0, "PBEsol": 3.0, "rev-vdW-DF2": 3.0, "HSE06+D3(BJ)": 3.0}, "clean_slab_in_r²SCAN+rVV10": {"band_edges_from_the_vacuum_on_a_3x3_mesh_through_Gamma_eV": [-6.64, -1.28]}, "other_runs": "Those of the lone adatom, the clean slab and the other references are in this pair's record of two atoms, and each smaller cluster's in its own.", "run_times": ["relaxations with a learned potential, and not DFT, 5 runs (146 atoms): 2 to 40 s each on one shared H100.", "search for a cluster's structures on the learned potential PET-MAD-S v1.6.0 (146 atoms): 1,326 s on 8 vCPUs (AMD EPYC).", "search for a cluster's structures on the learned potential PET-OMat-S v1.0.0 (146 atoms): 1,119 s on 8 vCPUs (AMD EPYC).", "r²SCAN+rVV10 points of a first look at a cluster, in the DFT code, 8 runs (146 atoms): 100 to 250 s each on 8 vCPUs (AMD EPYC, AMD EPYC 9755, Intel Xeon).", "r²SCAN+rVV10 points of a first look at a cluster (first steps chosen on PET-MAD-S v1.6.0, corrected to them), in the DFT code, 6 runs (146 atoms): 124 to 258 s each on 8 vCPUs (AMD EPYC, AMD EPYC 9755, Intel Xeon).", "r²SCAN+rVV10 points of a first look at a cluster (first steps chosen on PET-OMat-S v1.0.0, corrected to them), in the DFT code, 7 runs (146 atoms): 131 to 897 s each on 8 vCPUs (AMD EPYC, AMD EPYC 9755, Intel Xeon).", "r²SCAN+rVV10 points that relax a cluster (first steps chosen on PET-MAD-S v1.6.0, corrected to them), in the DFT code, 2 runs (146 atoms): 238 to 308 s each on 8 vCPUs (Intel Xeon).", "r²SCAN+rVV10 points that relax a cluster, in the DFT code, 5 runs (146 atoms): 29 to 144 s each on 8 vCPUs (AMD EPYC, Intel Xeon).", "r²SCAN+rVV10 points that relax a cluster, with the search for lower states (first steps chosen on PET-MAD-S v1.6.0, corrected to them), in the DFT code (146 atoms): 587 s on 16 vCPUs (Intel Xeon).", "r²SCAN+rVV10 points that relax a cluster, with the search for lower states, in the DFT code (146 atoms): 318 s on 16 vCPUs (Intel Xeon 6975P-C).", "PBEsol points that relax a cluster, with the search for lower states (first steps chosen on PET-MAD-S v1.6.0, corrected to them), in the DFT code (146 atoms): 235 s on 16 vCPUs (Intel Xeon).", "rev-vdW-DF2 points that relax a cluster, with the search for lower states (first steps chosen on PET-MAD-S v1.6.0, corrected to them), in the DFT code (146 atoms): 175 s on 16 vCPUs (AMD EPYC).", "HSE06+D3(BJ) single point of a cluster on its slab, with the search for lower states, in the DFT code, 2 runs (146 atoms): 1,928 to 2,353 s each on 32 vCPUs (AMD EPYC 9755).", "r²SCAN+rVV10 single points of a cluster lifted off its slab, with the search for lower states, in the DFT code, 2 runs (6 atoms): 218 to 391 s each on 8 vCPUs (AMD EPYC 9755, Intel Xeon).", "PBEsol points that relax a cluster, with the search for lower states, in the DFT code (146 atoms): 350 s on 16 vCPUs (Intel Xeon Platinum 8488C).", "rev-vdW-DF2 points that relax a cluster, with the search for lower states, in the DFT code (146 atoms): 299 s on 16 vCPUs (Intel Xeon)."]}